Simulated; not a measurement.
{"formula": "La2Rh3Cu", "space_group": "R-3m", "property": "Bader charges", "method": {"name": "r²SCAN, with Bader's analysis of the density", "program": "our DFT code", "known_error": "In our tests on over 100 crystals, our DFT code's and VASP's mean charges of an element differed by 0.01 e in the median, and by about 0.3 e at most, in perchlorates, where our DFT code's match a calculation with all the electrons."}, "notes": ["A Bader charge is not an oxidation state: in a salt it's usually smaller, and in an alloy it also counts how the atoms share the space.", "Our own script averages the atoms' charges, and gives any maximum of the density on a bond between two like atoms of a non-metal or metalloid to those atoms.", "Electrons between the atoms, as in an electride, count as an atom's unless the density has a maximum there."], "structure": {"cell": {"a": 5.555, "c": 12.363}, "sites": [["La", "6c", 0, 0, 0.3701], ["Rh", "9d", 0.5, 0, 0.5], ["Cu", "3a", 0, 0, 0]], "relaxed_in": "r²SCAN", "starting_structure": "a guess, made by putting other elements into another crystal's structure, and relaxing or resizing it with learned potentials"}, "values": {"mean_charges_e": {"La": 1.31, "Rh": -0.81, "Cu": -0.19}, "mean_basin_volumes_Å3": {"La": 19.7, "Rh": 19.0, "Cu": 13.7}}, "ground_state": {"method": "r²SCAN", "program": "our DFT code", "energy_above_hull_meV_per_atom": 11, "magnetic_order": "none"}, "run_times": {"this_property": ["Our DFT code, r²SCAN single point with Bader charges (6 atoms, 900 k-points): 17 s on 4 vCPUs (AMD EPYC)."]}}